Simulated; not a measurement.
{"formula": "NaV5Se8", "space_group": "Cm", "property": "effective masses", "method": {"name": "r²SCAN without spin–orbit coupling or phonons, as the bare bands' conductivity masses, averaged over each edge's carriers at 300 K", "program": "The DFT code and BoltzTraP2 26.3.1", "known_error": "We have no test on magnets or on bands as narrow as its holes', whose masses depend strongly on the functional, and whose real carriers often hop as small polarons."}, "notes": ["A carrier's mass is the harmonic mean over directions.", "The distance to the next band is the least at one k-point, among the states within 0.1 eV of the edge.", "A density-of-states mass is that of one band with both spins which would hold as many carriers.", "The moments are held in their order, which a real crystal may have lost at 300 K. Another order, even of nearly the same energy, can halve or double a heavy mass.", "Coordinates of k are in the reciprocal axes of the conventional cell.", "The remaining notes are on the crystal's structure and ground state.", "r²SCAN can choose the wrong magnetic order, or give one to a crystal that really has none."], "caution": "Some of these results are doubtful; see the notes after them.", "values": {"electron_mass_mₑ": 2.7, "electron_masses_by_direction_mₑ": {"at 5° from the normal to the bc plane": 1.7, "at 5° from c": 2.9, "along b": 7.0}, "electron_density_of_states_mass_mₑ": 1.7, "effective_density_of_conduction_states_at_300_K_per_cm3": 5.7e+19, "conduction_bottom_at": "zone-boundary point k = (1, 0, 0)", "distance_to_the_next_conduction_band_of_its_spin_eV": 0.11, "distance_to_the_conduction_bottom_of_the_other_spin_eV": 0.47, "hole_mass_mₑ": 5.5, "hole_masses_by_direction_mₑ": {"at 15° from [10−1]": 3.8, "along b": 5.1, "at 26° from [101]": 12}, "hole_density_of_states_mass_mₑ": 4.0, "effective_density_of_valence_states_at_300_K_per_cm3": 2e+20, "valence_top_at": "zone-boundary point k = (1, 0, 0)", "distance_to_the_next_valence_band_of_its_spin_eV": 0.05, "distance_to_the_valence_top_of_the_other_spin_eV": 0.41}, "structure": {"cell": {"a": 18.934, "b": 3.66, "c": 8.848, "beta": 106.43}, "sites": [["Na", "2a", 0, 0, 0], ["V", "2a", 0.1284, 0, 0.465], ["V", "2a", 0.1811, 0, 0.8384], ["V", "2a", 0.4628, 0, 0.5018], ["V", "2a", 0.7581, 0, 0.138], ["V", "2a", 0.8268, 0, 0.5251], ["Se", "2a", 0.0476, 0, 0.6464], ["Se", "2a", 0.2373, 0, 0.3393], ["Se", "2a", 0.3075, 0, 0.0021], ["Se", "2a", 0.395, 0, 0.7042], ["Se", "2a", 0.5494, 0, 0.3046], ["Se", "2a", 0.6318, 0, 0.9805], ["Se", "2a", 0.713, 0, 0.65], ["Se", "2a", 0.8946, 0, 0.3269]], "relaxed_in": "r²SCAN", "starting_structure": "a guess, made by putting other elements into another crystal's structure, and relaxing or resizing it with learned potentials"}, "ground_state": {"method": "r²SCAN", "program": "dft", "energy_above_hull_meV_per_atom": 19, "magnetic_order": "ferromagnetic"}, "notes_on_the_results": {"notes": ["HSE06 puts the valence top near k = (0.62, 0.04, 0.17), so the holes' masses may differ from these.", "The gap of these bands, 0.22 eV, is well under HSE06's, 0.88, but HSE06 can overstate the gaps of such compounds, so either may be the nearer.", "The real crystal may be a metal, without these band edges.", "The remaining notes are on the crystal's structure and ground state.", "The crystal's relaxation began in space group C2/m with 14 atoms in the primitive cell, and didn't keep that symmetry.", "Calculated moments can open a gap as narrow as this crystal's in one that is really a metal, as r²SCAN's do in TaSe₂, though a real gap may also be wider."]}, "run_times": {"this_property": ["r²SCAN single point with band energies, 6 runs (14 atoms, 150 k-points, spin-polarised): from 33 s (bands at 1 k-point) to 3.4 min (bands at 277 k-points) on 16 vCPUs (Intel Xeon), summing to 12 min.", "BoltzTraP2, band interpolation and Boltzmann transport (14 atoms, 13 bands, 514 irreducible k-points): 7 s on 4 vCPUs (Intel Xeon).", "Together these used 3.1 vCPU-hours."]}}